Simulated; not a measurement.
{"formula": "Ca3Sb2", "space_group": "Pnma", "property": "orbital make-up of the electronic states", "method": {"name": "r²SCAN+rVV10, with Löwdin's projections of the states", "program": "our DFT code", "known_error": "In our tests on 61 crystals, our DFT code and VASP agreed within 0.05 eV on a centre and 1 point on a share nine times in ten, but another choice of orbitals often changes a share by 10 to 60% of itself, and typically moves a centre by 0.1 eV, or by 0.3 for an early metal's d and 0.7 for a metal's p."}, "notes": ["Our DFT code projects the states on free atoms' orbitals, made orthogonal by Löwdin's method, and our own script averages over energy, so counts and shares are approximate.", "A shell's centre is the mean energy of the middle 80% of its filled states, over all its element's atoms, and its marks are the means around their 10% and 90% points. Its count includes its share of the bonds, so a formally empty shell has one too.", "Energies are from the valence-band top, and states are counted down to −17 eV. A shell may have gaps between its marks, so its centre is a mean and needn't be a level. Weight in a distant band can pull a mark far out, and the centre too.", "The shares of the highest filled and the lowest empty state are means over any states that are degenerate with them. Those within 0.3 eV can differ, since a flatter band nearby can outweigh that state.", "The rest of the states lies in shells that aren't named, such as most elements' outer s, or in no orbital, as between the atoms. Most metals' empty p shells aren't projected on, so their neighbours' counts and shares take in part of that weight.", "The empty d shell of Ca is projected on for the shares, and not for the counts.", "The d shell of Ca is wide enough to take in part of the neighbours' states, so its weight in the filled states can be too high.", "These states are calculated without spin–orbit coupling, which would split Sb 5p.", "The remaining notes are on the crystal's structure and ground state.", "Without spin–orbit coupling, a narrow gap in r²SCAN+rVV10 of a compound of Sb, Te, Hg or Tl can be too wide as well as too narrow.", "With spin–orbit coupling a gap in r²SCAN+rVV10 is usually too narrow, so it needn't be nearer the real one than the gap without."], "values": {"filled_shells": {"Sb 5s": {"electrons_per_atom": 1.8, "centre_eV": -8.17, "lower_mark_eV": -8.5, "upper_mark_eV": -7.2}, "Sb 5p": {"electrons_per_atom": 5.0, "centre_eV": -1.25, "lower_mark_eV": -2.5, "upper_mark_eV": -0.3}}, "shares_within_0.3_eV_of_the_valence_band_top_percent": {"Sb 5p": 71, "Ca 3d": 26, "the rest": 3}, "shares_within_0.3_eV_of_the_conduction_band_bottom_percent": {"Ca 3d": 63, "Sb 5p": 4, "the rest": 32}, "shares_of_the_highest_filled_state_percent": {"Sb 5p": 79, "Ca 3d": 16, "the rest": 4}, "shares_of_the_lowest_empty_state_percent": {"Ca 3d": 61, "Sb 5p": 4, "the rest": 35}}, "structure": {"cell": {"a": 8.032, "b": 4.617, "c": 17.163}, "sites": [["Ca", "4c", 0.016, 0.25, 0.1078], ["Ca", "4c", 0.1412, 0.25, 0.7192], ["Ca", "4c", 0.3643, 0.25, 0.9371], ["Sb", "4c", 0.1516, 0.25, 0.3011], ["Sb", "4c", 0.2673, 0.25, 0.5458]], "relaxed_in": "r²SCAN+rVV10", "starting_structure": "a guess, made by putting other elements into another crystal's structure, and relaxing or resizing it with learned potentials"}, "ground_state": {"method": "r²SCAN+rVV10", "program": "our DFT code", "energy_above_hull_meV_per_atom": 3, "magnetic_order": "none"}, "run_times": {"this_property": ["Our DFT code, r²SCAN+rVV10 single point with density of states, 2 runs (20 atoms, 54 k-points, 336-point k-mesh for the density of states): 71 to 74 s each on 16 vCPUs (AMD EPYC).", "Of these, the runs added for the analysis of the shells (methods run: r²SCAN+rVV10) used 19 vCPU-minutes.", "Of these, the runs added for the analysis of the band edges (methods run: r²SCAN+rVV10) used 20 vCPU-minutes.", "A calculation may also rest on runs that weren't added for it."]}}